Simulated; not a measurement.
{"subject": "Segregation of F to the Σ5 (001) twist boundary of Ir (fcc)", "series": ["Guests at the Σ5 (001) twist boundary of Ir (fcc), in which the guest changes", "F at the grain boundaries of Ir (fcc), in which the boundary changes", "F at the Σ5 (001) twist boundary of fcc metals, in which the host changes"], "method": "Plane-wave PAW r²SCAN, at a cutoff of 570 eV, with no spin–orbit coupling, zero-point energy or entropy. The periodic cell has 140 sites and one guest for every 0.74 nm² of the boundary, 8.6 Å from its images. Its size is fixed, and its second boundary, whose atoms are held, is 13.7 Å away. The learned potential PET-MAD proposed forms at the boundary from 88 starts. r²SCAN relaxed 11 of those forms, mostly the likeliest to be lowest. The perfect crystal, in a cell of 108 sites, was searched likewise. The starts had the guest both on sites and in holes, and an atom that it replaces goes to the perfect crystal. The boundary has more symmetry than the whole cell, so some of the forms that were relaxed may be near copies. Only the lowest of any that match is listed. A guest beside a vacancy wasn't tried, and a large one may lie lower there. Relaxations ran to 0.015 eV/Å, looser than the program's default, on 5 k-points with a Gaussian smearing of 0.25 eV. Each energy is a single point on 28 k-points, at a smearing of 0.15 eV, with a search for lower electronic states, extrapolated to no smearing. In those the program solves a few k-points and interpolates to the rest, which isn't its default, and the search's trials take a coarser mesh. The other cells' meshes are about as dense. The other methods are such single points on r²SCAN's lowest structures, scaled to their own volume of Ir: PBEsol (510 eV, lengths × 0.9959) and RPBE (510 eV, lengths × 1.011). Neighbours are an element's atoms up to 1.25 times as far as its nearest. A segregation energy is a form's energy less that of the guest's lowest form in the perfect crystal, so a negative one means that the boundary binds it. Whether the guest would dissolve or precipitate isn't tested.", "known_errors": "In our tests on 14 cases in metals, twice the area moved the lowest segregation energy by 0.04 eV on average (6% of the mean size, and at most 0.20 eV), and the change in the work of separation by 0.05 eV on average (5% of the mean size, and at most 0.39 eV). Harder searches on other potentials found a form over 0.05 eV lower, in the bulk or at the boundary, in none of 40 random cases, and on the faces in 1 of 40.", "lab_check": "This sort missed its lab check, of segregation energies in metals. Differences between guests' enthalpies in one metal were off by 0.43 eV, or 139% of their measured size. The median of three of our higher-energy boundaries stood for a polycrystal. Ours is the lowest site's energy at 0 K, while a measurement is made hot, and averages over many sites.", "clean_boundary": {"method": "r²SCAN", "crystal": "fcc", "sigma": 5, "disorientation_deg": 36.87, "energy_J_m2": 1.34, "excess_volume_A": 0.26, "work_of_separation_J_m2": 4.97, "roomiest_hole_radius_A": 2.02, "roomiest_hole_radius_in_the_bulk_A": 1.92, "repeat_in_coincidence_cells": 1, "found_by": "A search of 1,067 trials on interatomic potentials, ranked by the learned PET-MAD, varied the grains' slide, the boundary's number of atoms and its repeat, at the crystal's composition. r²SCAN relaxed the lowest candidates, and this is the lowest of those that ended soundly, or the simplest that ties with it."}, "in_the_perfect_crystal": [{"form": "in place of Ir", "r²SCAN": {"site_without_the_guest": {"neighbours": "12 Ir at a mean 2.72 Å", "Voronoi_volume_A3": 14.2}, "guest_off_that_site_A": 0.55, "guest_to_neighbours_A": {"Ir": [2.35, 2.35, 2.35, 2.79, 2.79, 2.79, 2.79, 2.79, 2.79]}, "guest_Voronoi_volume_A3": 14.2, "largest_move_of_the_host_A": 0.06, "guest_Bader_charge_e": -0.66}}], "at_the_boundary": [{"form": "in place of Ir, 0.4 Å from the plane", "r²SCAN": {"site_without_the_guest": {"neighbours": "10 Ir at a mean 2.68 Å", "Voronoi_volume_A3": 15.0}, "guest_off_that_site_A": 0.83, "guest_to_neighbours_A": {"Ir": [2.03, 2.19]}, "guest_Voronoi_volume_A3": 15.6, "largest_move_of_the_host_A": 0.2, "guest_Bader_charge_e": -0.66, "segregation_energy_eV": -1.64}}, {"form": "in place of Ir, 0.7 Å from the plane", "r²SCAN": {"site_without_the_guest": {"neighbours": "10 Ir at a mean 2.68 Å", "Voronoi_volume_A3": 15.0}, "guest_off_that_site_A": 0.74, "guest_to_neighbours_A": {"Ir": [2.06, 2.24]}, "guest_Voronoi_volume_A3": 15.3, "largest_move_of_the_host_A": 0.1, "guest_Bader_charge_e": -0.66, "segregation_energy_eV": -1.52}}, {"form": "in place of Ir, 0.6 Å from the plane (the roomiest site)", "r²SCAN": {"site_without_the_guest": {"neighbours": "12 Ir at a mean 2.80 Å", "Voronoi_volume_A3": 15.9}, "guest_off_that_site_A": 0.7, "guest_to_neighbours_A": {"Ir": [2.21, 2.23, 2.62]}, "guest_Voronoi_volume_A3": 15.9, "largest_move_of_the_host_A": 0.07, "guest_Bader_charge_e": -0.66, "segregation_energy_eV": -0.97}}, {"form": "in place of Ir, 3.0 Å from the plane (the tightest site)", "r²SCAN": {"site_without_the_guest": {"neighbours": "12 Ir at a mean 2.70 Å", "Voronoi_volume_A3": 13.9}, "guest_off_that_site_A": 0.39, "guest_to_neighbours_A": {"Ir": [2.35, 2.51, 2.61, 2.61, 2.65, 2.69, 2.73, 2.77, 2.84, 2.91]}, "guest_Voronoi_volume_A3": 13.8, "largest_move_of_the_host_A": 0.1, "guest_Bader_charge_e": -0.68, "segregation_energy_eV": -0.52}}], "lowest_form": {"segregation_energy_eV": {"r²SCAN": -1.64, "PBEsol": -1.52, "RPBE": -1.49}, "agreement": "The methods agree on the sign. In r²SCAN, PBEsol and RPBE the boundary binds the guest. They span 0.15 eV, or 9% of the largest."}, "cohesion": {"method": "The cell is parted at the weakest cut that was found for the clean boundary (others may be as weak) by 13 Å of vacuum, with a dipole correction, and relaxed. The change in the work of separation is the guest's energy on the faces less that in its lowest form at the boundary (Rice and Wang's measure), so a positive one strengthens it and a negative one embrittles it. This is ideal brittle parting, with no plasticity, and it matters only as far as the guest gathers there. r²SCAN relaxed 4 of the potential's forms on the faces.", "lab_check": "This sort passed its lab check, of the sign of a guest's effect on cohesion in metals. Most of those measurements are loose, and the size of the change is unchecked.", "with_the_guest_in_its_lowest_form_on_or_just_under_either_face": {"form": "added, 1.6 Å beyond the outermost plane of a face", "r²SCAN": {"guest_to_neighbours_A": {"Ir": [2.11, 2.11]}, "largest_move_of_the_host_A": 0.11, "guest_Bader_charge_e": -0.62, "change_in_work_function_eV": 0.17, "segregation_energy_eV": -4.68}, "change_in_work_of_separation_eV_per_guest": {"r²SCAN": -3.04, "PBEsol": -3.25, "RPBE": -3.02}, "at_this_coverage": {"r²SCAN": {"J_m2": -0.66, "percent_of_the_clean_work": -13.3}}, "agreement": "The methods agree on the sign. In r²SCAN, PBEsol and RPBE it lowers the work of separation of the boundary. They span 0.23 eV, or 7% of the largest."}, "with_the_guest_left_where_that_cut_finds_it": {"form": "1.6 Å beyond the outermost plane of a face, with one Ir site left empty 2.3 Å away", "r²SCAN": {"site_without_the_guest": {"neighbours": "8 Ir at a mean 2.68 Å"}, "guest_off_that_site_A": 2.32, "guest_to_neighbours_A": {"Ir": [1.93]}, "largest_move_of_the_host_A": 0.08, "guest_Bader_charge_e": -0.6, "change_in_work_function_eV": 0.22, "segregation_energy_eV": -4.12}, "change_in_work_of_separation_eV_per_guest": {"r²SCAN": -2.48, "PBEsol": -2.57, "RPBE": -2.67}, "at_this_coverage": {"r²SCAN": {"J_m2": -0.54, "percent_of_the_clean_work": -10.8}}, "agreement": "The methods agree on the sign. In r²SCAN, PBEsol and RPBE it lowers the work of this parting, which isn't the easiest. They span 0.19 eV, or 7% of the largest."}}, "structure": {"about": "The lowest form at the boundary, relaxed in r²SCAN, in Å, from the guest outwards. The boundary is normal to z.", "cell": [[6.079, 6.079, 0.0], [-6.079, 6.079, 0.0], [-1.223, -2.433, 27.438]], "atoms": "F 0.00 0.00 0.00; Ir 1.18 0.71 -1.50; Ir -1.56 -0.67 -1.37; Ir -2.10 1.27 0.80; Ir -0.87 -2.43 0.76; Ir -1.42 -0.56 2.59; Ir 1.61 2.52 0.51; Ir -0.21 1.84 2.55; Ir 2.84 -1.15 0.74; Ir 0.96 -1.77 2.56; Ir 2.23 -1.80 -1.57; Ir -0.18 -3.00 -1.57; Ir 2.16 0.64 2.55; Ir -0.18 3.05 -1.57; Ir -3.24 -1.14 0.75; Ir -2.65 1.85 -1.56; Ir 0.40 -1.18 -3.39; Ir -0.81 1.23 -3.38; Ir -0.86 3.69 0.76; Ir 1.57 -3.59 0.47; Ir 3.48 1.88 -1.58; Ir 4.02 1.22 0.77; Ir 2.85 0.02 -3.41; Ir 1.61 2.43 -3.44; Ir 0.38 0.03 4.49; Ir -3.88 -1.82 -1.60; Ir -2.01 -2.39 -3.43; Ir -3.24 0.03 -3.42; Ir -3.89 0.66 2.59; Ir -2.70 -3.00 2.57; Ir -2.69 3.10 2.58; Ir 4.69 -0.58 -1.29; Ir -0.23 -4.22 2.59; Ir 0.98 4.27 2.59; Ir -2.05 1.26 4.51; Ir -0.84 -2.40 4.51; Ir 1.63 -3.62 -3.44; Ir -5.06 0.65 -1.57; Ir 4.63 -0.58 2.63; Ir 1.58 2.46 4.51; Ir -2.01 3.69 -3.40; Ir 2.78 -1.18 4.51; Ir 1.01 0.62 -5.35; Ir -1.41 -0.57 -5.35; Ir -3.28 -1.18 4.51; Ir -5.73 0.03 0.76; Ir -0.85 3.68 4.52; Ir 0.39 4.89 -3.41; Ir 1.59 -3.61 4.51; Ir 2.23 -1.78 -5.34; Ir -0.21 -3.01 -5.35; Ir -0.21 3.06 -5.34; Ir 4.02 1.26 4.51; Ir -2.62 1.85 -5.34; Ir 5.27 1.24 -3.42; Ir -1.45 -0.58 6.44; Ir 3.45 1.86 -5.35; Ir -0.24 1.85 6.44; Ir 0.98 -1.78 6.44; Ir 2.20 0.65 6.44; Ir 4.66 -0.58 -5.35; Ir 2.23 4.29 -5.35; Ir -5.70 0.04 4.53; Ir 0.40 -1.20 -7.27; Ir -5.07 0.62 -5.35; Ir -0.80 1.24 -7.27; Ir -3.88 0.67 6.43; Ir -2.66 -2.99 6.43; Ir -2.67 3.08 6.43; Ir -0.25 -4.23 6.43; Ir 2.83 0.04 -7.28; Ir 1.62 2.46 -7.27; Ir -2.04 -2.40 -7.27; Ir 4.63 -0.59 6.44; Ir -3.24 0.05 -7.28; Ir 1.63 -3.62 -7.26; Ir 0.38 0.04 8.36; Ir -5.08 -1.78 6.43; Ir -2.04 3.68 -7.27; Ir -2.06 1.24 8.36; Ir -0.83 -2.40 8.36; Ir 0.40 4.88 -7.27; Ir 1.59 2.47 8.35; Ir 2.81 -1.17 8.36; Ir -3.27 -1.17 8.36; Ir 5.28 1.25 -7.27; Ir -0.82 3.68 8.36; Ir 1.58 -3.61 8.35; Ir 1.01 0.63 -9.20; Ir -1.42 -0.58 -9.19; Ir 2.22 -1.78 -9.20; Ir -0.22 -3.01 -9.20; Ir -0.22 3.07 -9.20; Ir -2.63 1.86 -9.20; Ir -2.06 -4.84 8.36; Ir 3.45 1.86 -9.20; Ir 4.65 -0.58 -9.19; Ir 0.38 -6.04 8.36; Ir 2.22 4.30 -9.20; Ir -1.43 -0.57 10.30; Ir -0.22 1.85 10.30; Ir 0.99 -1.78 10.30; Ir -5.07 0.63 -9.19; Ir 2.19 0.64 10.30; Ir -2.66 -3.01 10.26; Ir -3.89 0.64 10.30; Ir -0.22 -4.23 10.30; Ir 0.38 -1.18 -11.14; Ir 3.42 -3.01 10.26; Ir -0.82 1.24 -11.14; Ir 4.65 -0.57 10.30; Ir 1.61 2.47 -11.10; Ir 2.84 0.03 -11.14; Ir -2.04 -2.39 -11.14; Ir -3.24 0.03 -11.14; Ir -5.09 -1.78 10.30; Ir 1.61 -3.61 -11.10; Ir -2.04 3.69 -11.14; Ir 0.38 4.90 -11.13; Ir -2.06 1.27 12.13; Ir 5.26 1.24 -11.14; Ir -0.85 -2.41 12.13; Ir 0.39 0.03 12.43; Ir 1.62 2.48 12.13; Ir 2.83 -1.20 12.13; Ir -3.25 -1.20 12.13; Ir -0.85 3.67 12.13; Ir 1.62 -3.60 12.13; Ir 1.01 0.66 -12.97; Ir -2.06 -4.81 12.13; Ir 2.20 -1.80 -12.97; Ir -0.20 -3.02 -12.97; Ir -0.20 3.06 -12.97; Ir -1.44 -0.57 -13.28; Ir -2.66 1.87 -12.97; Ir 3.41 1.87 -12.97; Ir 0.39 -6.05 12.43; Ir 2.20 4.28 -12.97; Ir 4.64 -0.57 -13.28; Ir 1.01 6.74 -12.97"}, "run_times": ["relaxations with the learned potential PET-MAD, which propose the guest's sites, 3 runs (108 to 140 atoms): 100 to 428 s each on 16 vCPUs (AMD EPYC, Intel Xeon).", "r²SCAN relaxation, 5 runs (108 to 109 atoms): 135 to 604 s each on 8 vCPUs (AMD EPYC).", "r²SCAN single point, with a search for lower electronic states, in the DFT code (108 atoms): 302 s on 16 vCPUs (AMD EPYC).", "r²SCAN single point, with a search for lower electronic states, in the DFT code (108 atoms): 50 s on one H100.", "PBEsol stresses of the perfect crystal, for its lattice, in the DFT code (1 atoms): 5 s on 16 vCPUs (AMD EPYC).", "PBEsol single point, with a search for lower electronic states, in the DFT code, 7 runs (108 to 141 atoms): 22 to 38 s each on one H200.", "RPBE stresses of the perfect crystal, for its lattice, in the DFT code (1 atoms): 5 s on 16 vCPUs (AMD EPYC).", "RPBE single point, with a search for lower electronic states, in the DFT code, 6 runs (108 to 141 atoms): 25 to 51 s each on one H200.", "RPBE single point, with a search for lower electronic states, in the DFT code (108 atoms): 30 s on one H100.", "r²SCAN relaxation, 8 runs (140 to 141 atoms): 12 to 21 s each on one H200.", "r²SCAN relaxation, 12 runs (140 to 141 atoms): 196 to 1,025 s each on 16 vCPUs (AMD EPYC, Intel Xeon).", "r²SCAN single point, with a search for lower electronic states, in the DFT code, 12 runs (140 to 141 atoms): 56 to 91 s each on one H200."]}